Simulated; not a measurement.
{"title": "Sc dissolved in ordered Ti₂CN", "series": ["Guests in ordered Ti₂CN, on the Ti site", "Sc in conducting nitrides, on a metal's site"], "method": "Plane-wave PAW DFT in our DFT code, in a neutral periodic cell of the ideal crystal, of fixed size, at 0 K, with no zero-point energy or spin–orbit coupling. The learned potential PET-OMat-S 1.0 proposed starting structures, and gives none of the values. r²SCAN relaxed them with quicker settings: a 2×2×2 k-mesh, a smearing of 0.2 eV, coarser grids, larger cores for a host's late metals, and plane waves that fade out around 390 eV. r²SCAN's energies are single points at those structures, on a 6×6×6 mesh (interpolated from a coarser one) with that cutoff at 510 eV and a search for lower electronic and magnetic states, and are extrapolated from a smearing of 0.1 eV to none. PBEsol, RPBE and optB86b-vdW gave single points on the coarse mesh, with spin only where r²SCAN has moments and with those structures stretched to each one's own lattice, and take r²SCAN's correction for the mesh.", "definitions": "A solution energy is that of putting one guest atom in the crystal, and is positive where that costs energy. The guest comes from hexagonal close-packed Sc. A removed host atom joins its own pure element (hexagonal close-packed Ti; diamond; N₂ gas), so energies for different sites aren't for one equilibrium. A relaxation volume is by how much the defect would swell the crystal at a fixed shape (which the bulk modulus also assumes), from the cell's pressure. The strain energy is roughly what that swelling would take off the solution energy, and hasn't been taken off.", "known_errors": "These solution energies haven't been checked against measurements. In tests, a final mesh 1.6 times as dense moved 9 solution energies by 0.03 eV on average (0.9% of their size, and 0.06 eV at most). Cells of twice the size moved 15 solution energies by 0.05 eV on average (1.4% of their size, and 0.19 eV at most). VASP in our DFT code's place moved 9 solution energies by 0.01 eV on average (0.3% of their size, and 0.03 eV at most).", "host": {"name": "ordered Ti₂CN", "structure": "rock salt with C and N in the γ-LiFeO₂ order, as a model of the random alloy", "space_group": "I4_1/amd (141)", "r²SCAN lattice constants, Å": [4.272, 4.272, 8.582], "r²SCAN bulk modulus, GPa": 280, "supercell": "128 sites, at least 12.08 Å from their images", "formation energy, eV per atom": {"r²SCAN": -1.54, "PBEsol": -1.47, "RPBE": -1.24, "optB86b-vdW": -1.49}, "r²SCAN mean Bader charges, e": {"Ti": 1.83, "C": -1.9, "N": -1.76}}, "sites": {"on the Ti site": {"solution energy, eV": {"against pure Ti": {"r²SCAN": 0.26, "PBEsol": 0.39, "RPBE": 0.32, "optB86b-vdW": 0.28}}, "agreement": "r²SCAN, PBEsol, RPBE and optB86b-vdW put it from 0.26 to 0.39 eV, a spread of 50% of r²SCAN's value.", "in r²SCAN": {"guest's nearest atoms' distances, Å": {"N": [2.17, 2.19, 2.19], "C": [2.19, 2.19, 2.23]}, "guest's Bader charge, e": 1.74, "guest's Bader volume, Å³": 8.1, "guest's moment, μB": 0.0, "relaxation volume, Å³": 3.6, "those distances in the perfect crystal, Å": {"C": [2.12, 2.14, 2.14], "N": [2.14, 2.14, 2.17]}, "guest's distance from the site, Å": 0.05, "largest move of a host atom, Å": 0.06, "strain energy of the fixed cell, eV": 0.01, "atoms around the guest (x y z from it, Å)": "N 0.00 0.00 -2.17; N 2.19 0.00 0.02; N -2.19 0.00 0.02; C 0.00 -2.19 0.03; C 0.00 2.19 0.03; C 0.00 0.00 2.23; Ti 0.00 -2.16 -2.11; Ti 0.00 2.16 -2.11; Ti 2.14 -2.15 0.00; Ti 2.14 2.15 0.00; Ti -2.14 2.15 0.00; Ti -2.14 -2.15 0.00; Ti 2.14 0.00 -2.15; Ti -2.14 0.00 -2.15; Ti 0.00 2.14 2.15; Ti 0.00 -2.14 2.15; Ti 2.13 0.00 2.20; Ti -2.13 0.00 2.20"}}}, "run_times": ["r²SCAN relaxation of the perfect supercell, in our DFT code (128 atoms): 63 s on 16 vCPUs (AMD EPYC).", "r²SCAN single points at the full cutoff, on the fine mesh with a search for lower electronic states, and on the coarse mesh, in our DFT code (128 atoms): 909 s on 16 vCPUs (AMD EPYC).", "single points in PBEsol, RPBE, optB86b-vdW, in our DFT code (128 atoms): 143 s on 8 vCPUs (AMD EPYC).", "relaxations of a reference crystal or molecule in each functional, in our DFT code, 10 runs (2 to 8 atoms): 5 to 119 s each on 8 vCPUs (AMD EPYC).", "a search for single sites' forms with the learned potential PET-OMat-S 1.0, which only proposes structures (128 atoms): 42 s on 4 vCPUs (Intel Xeon).", "r²SCAN relaxations of one site, in our DFT code (128 atoms): 82 s on 8 vCPUs (AMD EPYC 9755).", "r²SCAN single points at the full cutoff, on the fine mesh with a search for lower electronic states, and on the coarse mesh, in our DFT code (128 atoms): 48 s on one H100.", "single points in PBEsol, RPBE, optB86b-vdW, in our DFT code (128 atoms): 10 s on one H100."]}